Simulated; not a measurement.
{"series": "Paramagnetic pairs with F on a site of O in rutile GeO₂, at the charge +1", "what_changes": "its partner (a small v is a vacancy)", "about": "These values are gathered from the members' own records, and the series may have further members that aren't given here. A pair of members is compared in the methods that have both. The methods disagree on it if two put it in opposite orders, each by more than any stated margin, and it's otherwise too close to tell if one is within that margin. Signs are counted likewise. A percentage is null where the mean size is within the margin. Agreement between methods doesn't show that they're right.", "quantities": [{"quantity": "the principal hyperfine coupling of ⁷³Ge, for the shell and along the axis where it's largest in HSE06, in MHz", "methods_and_checks": ["These are calculated by DFT in VASP, in HSE06, a dielectric-dependent PBE0, r²SCAN and PBEsol, all at HSE06's static structure, with no spin–orbit coupling. Even in the hybrids, a small isotropic part can be off by tens of per cent or more for that reason, as each record's tests on radicals show. Each cell has one k-point. For the same spin density a coupling goes as 1/S. Against measured couplings, HSE06's median error in size was 7% for nuclei other than transition-metal guests' own, which passed our check, and 39% for those, which missed it: d³ and d⁵ ions were too small, and the d⁷ and d⁸ ions of Co, Ni and Cu too large."], "members": [{"member": "As_Ge, S = 1/2", "note": "never the lowest charge", "HSE06": -14.8, "DD-PBE0": -14.9, "r²SCAN": -18.7, "PBEsol": -23.1}, {"member": "N_O, S = 1/2", "HSE06": 23.7, "DD-PBE0": 23.6, "r²SCAN": 22.9, "PBEsol": 21.2}], "agreement": {"margin": 1.0, "all methods": {"on_each_member's_sign": {"agree": 2, "disagree": 0}, "on_each_pair's_order": {"agree": 1, "disagree": 0}}, "DD-PBE0 against HSE06": {"on_each_member's_sign": {"agree": 2, "disagree": 0}, "on_each_pair's_order": {"agree": 1, "disagree": 0}, "mean_difference": -0.1, "mean_absolute_difference_as_percent_of_the_mean_size": 0.5, "mean_absolute_difference_in_changes_between_members_as_percent_of_their_mean_size": 0.0}, "r²SCAN against HSE06": {"on_each_member's_sign": {"agree": 2, "disagree": 0}, "on_each_pair's_order": {"agree": 1, "disagree": 0}, "mean_difference": -2.35, "mean_absolute_difference_as_percent_of_the_mean_size": 12.2, "mean_absolute_difference_in_changes_between_members_as_percent_of_their_mean_size": 8.1}, "PBEsol against HSE06": {"on_each_member's_sign": {"agree": 2, "disagree": 0}, "on_each_pair's_order": {"agree": 1, "disagree": 0}, "mean_difference": -5.4, "mean_absolute_difference_as_percent_of_the_mean_size": 28.1, "mean_absolute_difference_in_changes_between_members_as_percent_of_their_mean_size": 15.1}}}, {"quantity": "the principal hyperfine coupling of ¹⁷O, for the shell and along the axis where it's largest in HSE06, in MHz", "methods_and_checks": ["These are calculated by DFT in VASP, in HSE06, a dielectric-dependent PBE0, r²SCAN and PBEsol, all at HSE06's static structure, with no spin–orbit coupling. Even in the hybrids, a small isotropic part can be off by tens of per cent or more for that reason, as each record's tests on radicals show. Each cell has one k-point. For the same spin density a coupling goes as 1/S. Against measured couplings, HSE06's median error in size was 7% for nuclei other than transition-metal guests' own, which passed our check, and 39% for those, which missed it: d³ and d⁵ ions were too small, and the d⁷ and d⁸ ions of Co, Ni and Cu too large."], "members": [{"member": "As_Ge, S = 1/2", "note": "never the lowest charge", "HSE06": -159.0, "DD-PBE0": -159.0, "r²SCAN": -160.0, "PBEsol": -142.0}, {"member": "N_O, S = 1/2", "HSE06": -14.5, "DD-PBE0": -14.4, "r²SCAN": -16.2, "PBEsol": -15.4}], "agreement": {"margin": 1.0, "all methods": {"on_each_member's_sign": {"agree": 2, "disagree": 0}, "on_each_pair's_order": {"agree": 1, "disagree": 0}}, "DD-PBE0 against HSE06": {"on_each_member's_sign": {"agree": 2, "disagree": 0}, "on_each_pair's_order": {"agree": 1, "disagree": 0}, "mean_difference": 0.05, "mean_absolute_difference_as_percent_of_the_mean_size": 0.1, "mean_absolute_difference_in_changes_between_members_as_percent_of_their_mean_size": 0.1}, "r²SCAN against HSE06": {"on_each_member's_sign": {"agree": 2, "disagree": 0}, "on_each_pair's_order": {"agree": 1, "disagree": 0}, "mean_difference": -1.35, "mean_absolute_difference_as_percent_of_the_mean_size": 1.6, "mean_absolute_difference_in_changes_between_members_as_percent_of_their_mean_size": 0.5}, "PBEsol against HSE06": {"on_each_member's_sign": {"agree": 2, "disagree": 0}, "on_each_pair's_order": {"agree": 1, "disagree": 0}, "mean_difference": 8.05, "mean_absolute_difference_as_percent_of_the_mean_size": 10.3, "mean_absolute_difference_in_changes_between_members_as_percent_of_their_mean_size": 12.4}}}]}